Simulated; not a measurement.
{"property": "local vibrational modes of a defect", "host": "4H-SiC", "formula": "SiC", "defect": "B on a site of Si paired with an interstitial O", "symbol": "B_Si–O_i", "charge": "-1", "space_group_of_the_host": "P6_3mc", "series": ["Local modes of an interstitial O paired with another defect, in 4H-SiC", "Local modes of B_Si–O_i in 4H-SiC, by charge", "Local modes of B_Si–O_i(-1) across hosts"], "method": "Every value is calculated by DFT, and not measured, in the plane-wave PAW program VASP 6.6.1, and is in the meta-GGA r²SCAN unless it's under another method's name. The cell has 96 sites, on the lattice of r²SCAN in our DFT code, with one mean-value k-point, a cutoff of 500 eV and the PAW files B_GW, C_GW_new, O_GW_new and Si. Its charge has a uniform background, and its forces no correction for that. Each run began with a rough one in PBEsol, from neutral atoms, whose mismatch in charge can set off a BRMIX warning there. The form and spin that it starts from were the lowest at this charge in HSE06, in a search of many sites, shapes and spins in our DFT code, on an earlier build, in which this charge is stable for some Fermi levels. That leaves out states whose carrier spreads into the host's bands. Such a search misses a lower form in about 4% of cases. r²SCAN relaxed that start, and moved each light atom (B#2 and O#1) by ±0.02 Å along three axes. The other force constants began as the perfect supercell's in r²SCAN, with guessed springs for new bonds. Those that a local mode needs were then calculated, by further moves along it, until at least 95% of it lay along calculated moves. That analysis is by our own code. To compare methods, the screened hybrid HSE06 and the GGAs PBEsol and RPBE were each set to relax the defect in that cell, and to move it there along the highest of those modes, up to three (only the highest of a degenerate set), allowing for a small change in their shape. All keep that one lattice. Each method's own would change its values. There is no dispersion term, spin–orbit coupling, temperature or zero-point expansion of the lattice.", "lab_check": "For modes of heavier atoms, r²SCAN passed a check against 45 measured lines in semiconductors, with none in an oxide. It found no mode for one. Its harmonic values of the rest were 2.0% off on average and 9% at worst, and its changes between defects in one host were 8% off, with the right sign in 269 of the 270 that were over 3%. HSE06 was about 2% off, and PBEsol and RPBE 3 to 4% too low. Over both H and heavier atoms, 45 isotope shifts were 4.6% off. Most of the measured lines were read in abstracts, reviews and tables, and no mode in a gap of the host's bands was among them.", "known_error": "In 95 defects in oxides, nitrides and other crystals with wide gaps, a cell of about twice this size changed local modes by 0.5% on average and 2.6% at most, but for one that relaxed otherwise. A 2×2×2 k-mesh changed those of about 120 defects by 0.2% on average and 3% at most. Harder PAW files at 950 eV changed 115 defects' modes by 0.5% on average and 7% at most. Moving every atom changed three defects' by at most 0.2%. A mode near a band's edge can count as local in one cell and not in another, and one can be missed if it's weakly localised, above all in a gap, or if it lies mostly on a displaced neighbour. Under 1,000 cm⁻¹ HSE06's values, which come from its forces, are now and then rough. ", "definitions": "A local mode here lies outside the perfect crystal's phonon bands (over 1% above their top, or in a gap and 2.5% clear of them), and has at least 30% of its kinetic energy on the light atoms and their neighbours. The defect's other atoms may have modes of their own, which are given apart, and only where they were calculated and lie over 2% above the bands. The point group is that of the atoms within about 3 Å of the defect, to 0.05 Å. Modes that it makes degenerate are given as one, at their mean, since the cell's shape and its k-points can split them, and can lower the point group too. Wavenumbers are harmonic unless they're called anharmonic, and are for each element's commonest isotope. Whether a mode shows in infrared absorption or Raman scattering isn't calculated. A light atom's force constants and own wavenumbers are with every other atom held, along its three principal axes, and aren't lines of a spectrum. Its quartiles are those of the wavenumbers among which its kinetic energy along that axis is shared once all atoms move. Inside the host's bands these are rough, since they rest mostly on the perfect crystal's force constants, and are no sharp lines. A small v is a vacancy.", "structure_in_r²SCAN": {"shape": "One O lies between the sites, with 1 C at 1.42 Å and 1 B at 1.43 Å. One B lies 0.38 Å from a 4-fold site of Si, with 1 O at 1.43 Å and 3 C at 1.72 to 1.75 Å. Those two atoms are 1.43 Å apart.", "point_group": "Cs", "atoms_Å": {"O#1": "0.000 0.000 0.000", "B#2": "-1.238 -0.711 -0.030", "C#3": "0.898 0.518 -0.965", "C#4": "-2.451 0.260 -0.779", "C#5": "-1.003 -2.248 -0.783", "C#6": "-1.152 -0.662 1.721", "Si#7": "-1.006 -2.358 2.336", "Si#8": "-2.546 0.314 2.337"}, "largest_force_left_eV/Å": 0.006}, "electrons_in_r²SCAN": {"net_spin_μB": 0, "least_gap_within_one_spin_at_the_k_point_eV": 3.15, "energies_of_other_net_spins_above_it_unrelaxed_eV": {"2 μB": 3.14}}, "top_of_the_host's_phonon_bands_in_r²SCAN": "956 cm⁻¹, from the force constants of a perfect cell of 160 sites. Those lack the long-range field of the longest longitudinal optical waves, which may lie higher, or in a gap. Without that field a gap among the optical bands can also close, and a mode in it then isn't listed.", "local_modes": [{"r²SCAN_wavenumber_cm⁻¹": 1224, "degeneracy": 1, "lies": "28% above the host's phonon bands", "motion": "It's shared by O#1 and B#2.", "shares_of_its_kinetic_energy": {"O#1": 0.57, "C#3": 0.24, "B#2": 0.16}, "moves_for_a_longest_of_1": {"O#1": "-0.80 -0.46 0.38", "B#2": "0.55 0.32 0.03", "C#3": "0.43 0.24 -0.56", "C#6": "0.07 0.04 -0.16"}, "changes_of_bonds_with_those_moves": {"O#1–B#2": -1.55, "B#2–C#4": 0.18, "B#2–C#5": 0.17, "B#2–C#6": -0.22, "O#1–C#3": 1.68}, "direction_of_O#1's_move": "68° from the c axis", "isotopes_in_r²SCAN": [{"change": "¹⁰B in place of ¹¹B at B#2", "wavenumber_cm⁻¹": 1235, "shift_cm⁻¹": 10.6}, {"change": "¹⁸O in place of ¹⁶O at O#1", "wavenumber_cm⁻¹": 1185, "shift_cm⁻¹": -39.1}, {"change": "¹³C in place of ¹²C at C#3", "wavenumber_cm⁻¹": 1213, "shift_cm⁻¹": -10.8}], "by_method_cm⁻¹": {"r²SCAN": 1224, "HSE06": 1278, "PBEsol": 1213, "RPBE": 1196}, "methods'_range_as_%_of_their_mean": 6.6}, {"r²SCAN_wavenumber_cm⁻¹": 994, "degeneracy": 1, "lies": "4% above the host's phonon bands, but so near them that the longest longitudinal optical waves, which the cell lacks, may reach it", "motion": "It's mostly a motion of other atoms, with under a tenth of its kinetic energy on B#2 and O#1.", "shares_of_its_kinetic_energy": {"C#6": 0.7, "Si#7": 0.06, "Si#8": 0.06, "B#2": 0.03}, "moves_for_a_longest_of_1": {"B#2": "-0.10 0.20 0.00", "C#3": "0.04 -0.07 0.00", "C#4": "0.00 -0.06 -0.10", "C#5": "0.04 -0.03 0.11", "C#6": "0.49 -0.87 0.00", "Si#7": "-0.03 0.19 -0.05", "Si#8": "-0.14 0.13 0.05"}, "changes_of_bonds_with_those_moves": {"B#2–C#4": -0.18, "B#2–C#5": 0.18}, "isotopes_in_r²SCAN": [{"change": "¹⁰B in place of ¹¹B at B#2", "wavenumber_cm⁻¹": 995, "shift_cm⁻¹": 1.7}, {"change": "¹³C in place of ¹²C at C#6", "wavenumber_cm⁻¹": 968, "shift_cm⁻¹": -25.9}], "by_method_cm⁻¹": {"r²SCAN": 994, "HSE06": 999, "PBEsol": 975, "RPBE": 981}, "methods'_range_as_%_of_their_mean": 2.4}, {"r²SCAN_wavenumber_cm⁻¹": 988, "degeneracy": 1, "lies": "3% above the host's phonon bands, but so near them that the longest longitudinal optical waves, which the cell lacks, may reach it", "shares_of_its_kinetic_energy": {"B#2": 0.35, "C#3": 0.26, "O#1": 0.06, "C#6": 0.06, "C#4": 0.04, "C#5": 0.04}, "moves_for_a_longest_of_1": {"O#1": "0.12 0.06 0.31", "B#2": "-0.87 -0.49 0.03", "C#3": "0.16 0.13 -0.81", "C#4": "0.23 0.23 -0.06", "C#5": "0.30 0.07 -0.05", "C#6": "0.31 0.16 -0.15"}, "changes_of_bonds_with_those_moves": {"O#1–B#2": 1.14, "B#2–C#4": -0.33, "B#2–C#5": -0.3, "B#2–C#6": -0.1, "O#1–C#3": 0.82}, "direction_of_B#2's_move": "88° from the c axis", "isotopes_in_r²SCAN": [{"change": "¹⁰B in place of ¹¹B at B#2", "wavenumber_cm⁻¹": 1005, "shift_cm⁻¹": 17.3}, {"change": "¹⁸O in place of ¹⁶O at O#1", "wavenumber_cm⁻¹": 985, "shift_cm⁻¹": -2.9}, {"change": "¹³C in place of ¹²C at C#3", "wavenumber_cm⁻¹": 979, "shift_cm⁻¹": -8.8}], "by_method_cm⁻¹": {"r²SCAN": 988, "HSE06": 1006, "PBEsol": 968, "RPBE": 967}, "methods'_range_as_%_of_their_mean": 4.0}, {"r²SCAN_wavenumber_cm⁻¹": 708, "degeneracy": 1, "lies": "in the gap between the host's phonon bands, from 627 to 740 cm⁻¹", "shares_of_its_kinetic_energy": {"C#5": 0.35, "C#4": 0.22, "B#2": 0.21}, "moves_for_a_longest_of_1": {"O#1": "-0.03 0.07 0.02", "B#2": "-0.39 0.71 0.00", "C#3": "0.00 0.08 0.01", "C#4": "0.60 -0.37 0.35", "C#5": "0.03 -0.89 -0.45", "C#6": "-0.01 0.04 0.03", "Si#7": "0.01 -0.07 0.01", "Si#8": "0.06 -0.04 -0.01"}, "changes_of_bonds_with_those_moves": {"B#2–C#4": -1.46, "B#2–C#5": 1.68}, "direction_of_B#2's_move": "90° from the c axis", "isotopes_in_r²SCAN": [{"change": "¹⁰B in place of ¹¹B at B#2", "wavenumber_cm⁻¹": 716, "shift_cm⁻¹": 8.1}]}, {"r²SCAN_wavenumber_cm⁻¹": 656, "degeneracy": 1, "lies": "in the gap between the host's phonon bands, from 627 to 740 cm⁻¹", "motion": "It mainly stretches C#6–B#2.", "shares_of_its_kinetic_energy": {"B#2": 0.4, "C#6": 0.32, "C#5": 0.03}, "moves_for_a_longest_of_1": {"O#1": "0.02 -0.01 0.17", "B#2": "0.03 0.07 -1.00", "C#3": "0.04 0.02 0.06", "C#4": "0.13 -0.06 -0.15", "C#5": "-0.01 0.23 -0.15", "C#6": "0.37 0.21 0.74", "Si#7": "-0.02 -0.09 -0.04", "Si#8": "-0.06 0.04 -0.05"}, "changes_of_bonds_with_those_moves": {"B#2–C#4": -0.51, "B#2–C#5": -0.51, "B#2–C#6": 1.76}, "direction_of_B#2's_move": "4° from the c axis", "isotopes_in_r²SCAN": [{"change": "¹⁰B in place of ¹¹B at B#2", "wavenumber_cm⁻¹": 670, "shift_cm⁻¹": 13.6}, {"change": "¹³C in place of ¹²C at C#6", "wavenumber_cm⁻¹": 650, "shift_cm⁻¹": -6.0}]}], "light_atoms_in_r²SCAN": [{"atom": "B#2", "neighbours_Å": {"O#1": 1.428, "C#4": 1.724, "C#5": 1.728, "C#6": 1.754}, "principal_axes": [{"axis": "-0.87 -0.49 0.04", "force_constant_eV/Å²": 32.6, "own_wavenumber_cm⁻¹": 898, "quartiles_cm⁻¹": [760, 990, 990]}, {"axis": "-0.44 0.75 -0.50", "force_constant_eV/Å²": 16.4, "own_wavenumber_cm⁻¹": 637, "quartiles_cm⁻¹": [530, 630, 710]}, {"axis": "-0.22 0.45 0.87", "force_constant_eV/Å²": 16.2, "own_wavenumber_cm⁻¹": 633, "quartiles_cm⁻¹": [540, 640, 660]}]}, {"atom": "O#1", "neighbours_Å": {"C#3": 1.416, "B#2": 1.428}, "angle_between_them_°": 136, "principal_axes": [{"axis": "-0.81 -0.47 0.36", "force_constant_eV/Å²": 57.4, "own_wavenumber_cm⁻¹": 988, "quartiles_cm⁻¹": [500, 1220, 1220]}, {"axis": "0.31 0.17 0.93", "force_constant_eV/Å²": 18.0, "own_wavenumber_cm⁻¹": 553, "quartiles_cm⁻¹": [370, 490, 600]}, {"axis": "-0.50 0.87 0.00", "force_constant_eV/Å²": 2.5, "own_wavenumber_cm⁻¹": 206, "quartiles_cm⁻¹": [130, 130, 130]}]}], "bonds_by_method_Å": {"B#2–O#1": {"r²SCAN": 1.428, "HSE06": 1.426, "PBEsol": 1.44, "RPBE": 1.443}, "O#1–C#3": {"r²SCAN": 1.416, "HSE06": 1.403, "PBEsol": 1.411, "RPBE": 1.422}}, "host_crystal": {"primitive_cell_Å": ["3.0779 0.0000 0.0000", "-1.5390 2.6655 0.0000", "0.0000 0.0000 10.0772"], "supercell_matrices": {"96 sites": [[4, 2, 0], [-2, 2, 0], [1, 2, 1]]}}, "run_times": ["r²SCAN relaxation, force constants and local modes, in VASP, in the small cell (97 atoms): 6,381 s on 16 vCPUs (AMD EPYC).", "HSE06 relaxation and displacements, in VASP, in the small cell (97 atoms): 1,710 s on 32 vCPUs (AMD EPYC).", "PBEsol relaxation and displacements, in VASP, in the small cell (97 atoms): 327 s on 16 vCPUs (Intel Xeon).", "RPBE relaxation and displacements, in VASP, in the small cell (97 atoms): 342 s on 16 vCPUs (Intel Xeon).", "r²SCAN single point at another spin, in VASP, in the small cell (97 atoms): 180 s on 16 vCPUs (Intel Xeon)."]}